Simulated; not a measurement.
{"series": "Reactions of Cu(P(CH3)3)Cp in the gas: exchange at Cu–Cp", "what_changes": "the other molecule", "about": "These values are gathered from the members' own records, and the series may have further members that aren't given here. A pair of members is compared in the methods that have both. The methods disagree on it if two put it in opposite orders, each by more than any stated margin, and it's otherwise too close to tell if one is within that margin. Signs are counted likewise. A percentage is null where the mean size is within the margin. Agreement between methods doesn't show that they're right.", "quantities": [{"quantity": "the reaction's enthalpy at 298 K, in kJ/mol", "methods_and_checks": ["Single points in def2-TZVPD in PySCF, on ωB97X-D3(BJ) structures (or in a few cases ωB97X-V's) that the learned potential OrbMol-v2 proposed, with harmonic thermal terms. Each is one reaction of free molecules in the gas, which was listed by rule, and the pair may react faster in another way. Against measurements on small molecules, ωB97M-V missed three of our five marks. Its reaction enthalpies are off by 7 kJ/mol on average (8%) in 27 cases with no transition metal, which passed, and by 20 (24%) in 14 with one, which missed. Its 16 rates of abstraction are off threefold on average, which passed. Its 12 other rates are off twentyfold, and their changes between like cases by 106%, which missed. The worst are its only two of transition metals: Ti(NMe2)4 with NH3 is ten million times too slow, for no known reason, and Fe(CO)4 with H2, which changes spin, 20,000 times too fast. Its 20 activation energies are off by 7 kJ/mol (42%), which missed. In that order CCSD(T), which lacks that Ti case, is off by 6%, 16%, elevenfold, eightfold and 21%. Four more cases have no calculated rate. Nearly all the rates are of silanes and germanes, and none is of Mo, W, Ru, Rh or Ir, nor of an exchange between centres, a silylation, an addition to an oxo or a transfer of O."], "members": [{"member": "Cu(P(CH3)3)Cp + Al(CH3)3 → Cu(P(CH3)3)(CH3) + Al(CH3)2Cp (Cp is cyclopentadienyl, C5H5)", "note": "Its own record has doubts.", "ωB97M-V": 61.9, "PW6B95-D3(BJ)": 57.8, "PBE0-D3(BJ)": 57.7, "r²SCAN-D4": 65.4}, {"member": "Cu(P(CH3)3)Cp + AlCl3 → Cu(P(CH3)3)Cl + AlCpCl2 (Cp is cyclopentadienyl, C5H5)", "note": "Its own record has doubts.", "ωB97M-V": 0.6, "PW6B95-D3(BJ)": -5.3, "PBE0-D3(BJ)": -7.1, "r²SCAN-D4": 9.3}, {"member": "Cu(P(CH3)3)Cp + AlH3 → CuH(P(CH3)3) + AlH2Cp (Cp is cyclopentadienyl, C5H5)", "note": "Its own record has doubts.", "ωB97M-V": 32.7, "PW6B95-D3(BJ)": 28.3, "PBE0-D3(BJ)": 27.0, "r²SCAN-D4": 36.4}, {"member": "Cu(P(CH3)3)Cp + CH3OH → Cu(P(CH3)3)(CH3O) + CpH (Cp is cyclopentadienyl, C5H5)", "ωB97M-V": 80.6, "PW6B95-D3(BJ)": 86.4, "PBE0-D3(BJ)": 80.8, "r²SCAN-D4": 79.3}, {"member": "Cu(P(CH3)3)Cp + HCOOH → Cu(P(CH3)3)(HCOO) + CpH (Cp is cyclopentadienyl, C5H5)", "ωB97M-V": 4.6, "PW6B95-D3(BJ)": 9.0, "PBE0-D3(BJ)": 7.8, "r²SCAN-D4": 11.1}, {"member": "Cu(P(CH3)3)Cp + HCl → Cu(P(CH3)3)Cl + CpH (Cp is cyclopentadienyl, C5H5)", "ωB97M-V": -50.5, "PW6B95-D3(BJ)": -46.0, "PBE0-D3(BJ)": -51.9, "r²SCAN-D4": -41.8}, {"member": "Cu(P(CH3)3)Cp + HI → Cu(P(CH3)3)I + CpH (Cp is cyclopentadienyl, C5H5)", "ωB97M-V": -77.7, "PW6B95-D3(BJ)": -74.9, "PBE0-D3(BJ)": -82.0, "r²SCAN-D4": -64.9}, {"member": "Cu(P(CH3)3)Cp + N2H4 → Cu(P(CH3)3)(NH2NH) + CpH (Cp is cyclopentadienyl, C5H5)", "ωB97M-V": 114.0, "PW6B95-D3(BJ)": 121.7, "PBE0-D3(BJ)": 114.2, "r²SCAN-D4": 114.4}, {"member": "Cu(P(CH3)3)Cp + SiH4 → Cu(P(CH3)3)(SiH3) + CpH (Cp is cyclopentadienyl, C5H5)", "ωB97M-V": 82.0, "PW6B95-D3(BJ)": 83.6, "PBE0-D3(BJ)": 72.7, "r²SCAN-D4": 91.4}], "agreement": {"margin": 4.0, "all methods": {"on_each_member's_sign": {"agree": 8, "disagree": 1}, "on_each_pair's_order": {"agree": 34, "disagree": 1, "too_close_to_tell": 1}}, "PW6B95-D3(BJ) against ωB97M-V": {"on_each_member's_sign": {"agree": 8, "disagree": 0, "too_close_to_tell": 1}, "on_each_pair's_order": {"agree": 34, "disagree": 0, "too_close_to_tell": 2}, "mean_difference": 1.38, "mean_absolute_difference_as_percent_of_the_mean_size": 8.2, "mean_absolute_difference_in_changes_between_members_as_percent_of_their_mean_size": 7.6}, "PBE0-D3(BJ) against ωB97M-V": {"on_each_member's_sign": {"agree": 8, "disagree": 0, "too_close_to_tell": 1}, "on_each_pair's_order": {"agree": 34, "disagree": 0, "too_close_to_tell": 2}, "mean_difference": -3.22, "mean_absolute_difference_as_percent_of_the_mean_size": 7.2, "mean_absolute_difference_in_changes_between_members_as_percent_of_their_mean_size": 6.4}, "r²SCAN-D4 against ωB97M-V": {"on_each_member's_sign": {"agree": 8, "disagree": 0, "too_close_to_tell": 1}, "on_each_pair's_order": {"agree": 34, "disagree": 0, "too_close_to_tell": 2}, "mean_difference": 5.82, "mean_absolute_difference_as_percent_of_the_mean_size": 10.9, "mean_absolute_difference_in_changes_between_members_as_percent_of_their_mean_size": 7.2}}}, {"quantity": "the enthalpy of the fastest path's highest saddle over the free reactants at 298 K, in kJ/mol", "methods_and_checks": ["Single points in def2-TZVPD in PySCF, on ωB97X-D3(BJ) structures (or in a few cases ωB97X-V's) that the learned potential OrbMol-v2 proposed, with harmonic thermal terms. Each is one reaction of free molecules in the gas, which was listed by rule, and the pair may react faster in another way. Against measurements on small molecules, ωB97M-V missed three of our five marks. Its reaction enthalpies are off by 7 kJ/mol on average (8%) in 27 cases with no transition metal, which passed, and by 20 (24%) in 14 with one, which missed. Its 16 rates of abstraction are off threefold on average, which passed. Its 12 other rates are off twentyfold, and their changes between like cases by 106%, which missed. The worst are its only two of transition metals: Ti(NMe2)4 with NH3 is ten million times too slow, for no known reason, and Fe(CO)4 with H2, which changes spin, 20,000 times too fast. Its 20 activation energies are off by 7 kJ/mol (42%), which missed. In that order CCSD(T), which lacks that Ti case, is off by 6%, 16%, elevenfold, eightfold and 21%. Four more cases have no calculated rate. Nearly all the rates are of silanes and germanes, and none is of Mo, W, Ru, Rh or Ir, nor of an exchange between centres, a silylation, an addition to an oxo or a transfer of O."], "members": [{"member": "Cu(P(CH3)3)Cp + Al(CH3)3 → Cu(P(CH3)3)(CH3) + Al(CH3)2Cp (Cp is cyclopentadienyl, C5H5)", "note": "Its own record has doubts.", "ωB97M-V": -33.7, "PW6B95-D3(BJ)": -42.8, "PBE0-D3(BJ)": -38.4, "r²SCAN-D4": -30.6}, {"member": "Cu(P(CH3)3)Cp + CH3OH → Cu(P(CH3)3)(CH3O) + CpH (Cp is cyclopentadienyl, C5H5)", "ωB97M-V": 61.2, "PW6B95-D3(BJ)": 63.4, "PBE0-D3(BJ)": 47.5, "r²SCAN-D4": 40.1}, {"member": "Cu(P(CH3)3)Cp + HCOOH → Cu(P(CH3)3)(HCOO) + CpH (Cp is cyclopentadienyl, C5H5)", "ωB97M-V": 21.7, "PW6B95-D3(BJ)": 23.5, "PBE0-D3(BJ)": 5.0, "r²SCAN-D4": 0.7}, {"member": "Cu(P(CH3)3)Cp + HCl → Cu(P(CH3)3)Cl + CpH (Cp is cyclopentadienyl, C5H5)", "ωB97M-V": 4.2, "PW6B95-D3(BJ)": 1.0, "PBE0-D3(BJ)": -13.3, "r²SCAN-D4": -7.5}, {"member": "Cu(P(CH3)3)Cp + HI → Cu(P(CH3)3)I + CpH (Cp is cyclopentadienyl, C5H5)", "ωB97M-V": 9.7, "PW6B95-D3(BJ)": 0.8, "PBE0-D3(BJ)": -10.7, "r²SCAN-D4": -0.4}, {"member": "Cu(P(CH3)3)Cp + N2H4 → Cu(P(CH3)3)(NH2NH) + CpH (Cp is cyclopentadienyl, C5H5)", "ωB97M-V": 95.5, "PW6B95-D3(BJ)": 95.5, "PBE0-D3(BJ)": 80.2, "r²SCAN-D4": 75.2}, {"member": "Cu(P(CH3)3)Cp + SiH4 → Cu(P(CH3)3)(SiH3) + CpH (Cp is cyclopentadienyl, C5H5)", "ωB97M-V": 125.0, "PW6B95-D3(BJ)": 116.6, "PBE0-D3(BJ)": 92.3, "r²SCAN-D4": 88.9}], "agreement": {"margin": 4.0, "all methods": {"on_each_member's_sign": {"agree": 4, "disagree": 2, "too_close_to_tell": 1}, "on_each_pair's_order": {"agree": 19, "disagree": 0, "too_close_to_tell": 2}}, "PW6B95-D3(BJ) against ωB97M-V": {"on_each_member's_sign": {"agree": 5, "disagree": 0, "too_close_to_tell": 2}, "on_each_pair's_order": {"agree": 20, "disagree": 0, "too_close_to_tell": 1}, "mean_difference": -3.66, "mean_absolute_difference_as_percent_of_the_mean_size": 9.6, "mean_absolute_difference_in_changes_between_members_as_percent_of_their_mean_size": 9.0}, "PBE0-D3(BJ) against ωB97M-V": {"on_each_member's_sign": {"agree": 5, "disagree": 2}, "on_each_pair's_order": {"agree": 20, "disagree": 0, "too_close_to_tell": 1}, "mean_difference": -17.3, "mean_absolute_difference_as_percent_of_the_mean_size": 34.5, "mean_absolute_difference_in_changes_between_members_as_percent_of_their_mean_size": 14.0}, "r²SCAN-D4 against ωB97M-V": {"on_each_member's_sign": {"agree": 4, "disagree": 1, "too_close_to_tell": 2}, "on_each_pair's_order": {"agree": 20, "disagree": 0, "too_close_to_tell": 1}, "mean_difference": -16.7, "mean_absolute_difference_as_percent_of_the_mean_size": 35.2, "mean_absolute_difference_in_changes_between_members_as_percent_of_their_mean_size": 21.0}}}]}